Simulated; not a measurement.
{"formula": "Ag2PO4", "space_group": "P-1", "property": "effective masses", "method": {"name": "r²SCAN without spin–orbit coupling or phonons, as the bare bands' conductivity masses, averaged over each edge's carriers at 300 K", "program": "The DFT code and BoltzTraP2 26.3.1", "known_error": "We have no test on magnets or on bands as narrow as its holes', whose masses depend strongly on the functional, and whose real carriers often hop as small polarons."}, "notes": ["A carrier's mass is the harmonic mean over directions.", "The distance to the next band is the least at one k-point, among the states within 0.1 eV of the edge.", "The moments are held in their order, which a real crystal may have lost at 300 K. Another order, even of nearly the same energy, can halve or double a heavy mass.", "Coordinates of k are in the reciprocal axes of the conventional cell.", "The remaining notes are on the crystal's structure and ground state.", "r²SCAN can choose the wrong magnetic order, or give one to a crystal that really has none."], "caution": "Some of these results are doubtful; see the notes after them.", "values": {"electron_mass_mₑ": 3.0, "electron_masses_by_direction_mₑ": {"at 16° from a": 1.6, "at 19° from b": 3.4, "at 8° from the normal to the ab plane": 12}, "electron_density_of_states_mass_mₑ": 3.8, "effective_density_of_conduction_states_at_300_K_per_cm3": 1.8e+20, "conduction_bottom_at": "zone-boundary point k = (0, 0, 0.5)", "distance_to_the_next_conduction_band_of_its_spin_eV": 0.05, "hole_mass_mₑ": 3.2, "hole_masses_by_direction_mₑ": {"at 18° from [1−11]": 1.4, "at 11° from [10−1]": 6.3, "at 23° from [110]": 25}, "hole_density_of_states_mass_mₑ": 7.9, "effective_density_of_valence_states_at_300_K_per_cm3": 5.6e+20, "valence_top_at": "near k = (0.14, −0.09, 0.18)", "distance_to_the_next_valence_band_of_its_spin_eV": 0.06}, "structure": {"cell": {"a": 6.482, "b": 6.544, "c": 9.754, "alpha": 69.01, "beta": 78.73, "gamma": 84.29}, "sites": [["Ag", "2i", 0.0348, 0.1149, 0.2226], ["Ag", "2i", 0.2022, 0.3085, 0.4938], ["Ag", "2i", 0.4082, 0.1689, 0.8484], ["Ag", "2i", 0.4545, 0.6152, 0.8595], ["P", "2i", 0.1349, 0.715, 0.1197], ["P", "2i", 0.2865, 0.8064, 0.499], ["O", "2i", 0.0911, 0.2619, 0.8084], ["O", "2i", 0.1347, 0.6464, 0.488], ["O", "2i", 0.1561, 0.7303, 0.9542], ["O", "2i", 0.2126, 0.0424, 0.4079], ["O", "2i", 0.2358, 0.4939, 0.2054], ["O", "2i", 0.2621, 0.9083, 0.1206], ["O", "2i", 0.2729, 0.7907, 0.661], ["O", "2i", 0.5079, 0.7546, 0.4278]], "relaxed_in": "r²SCAN", "starting_structure": "a guess, made by putting other elements into another crystal's structure, and relaxing or resizing it with learned potentials"}, "ground_state": {"method": "r²SCAN", "program": "dft", "energy_above_hull_meV_per_atom": 23, "magnetic_order": "antiferromagnetic"}, "notes_on_the_results": {"notes": ["The valence band comes within 0.02 eV of its top at the zone-boundary point k = (0, 0, 0.5) too.", "HSE06 puts a band edge in another valley, so the masses may differ from these.", "The gap of these bands, 0.11 eV, is well under HSE06's, 0.76, so their edges may be other states than the real ones, or have other shapes.", "The remaining notes are on the crystal's structure and ground state.", "The crystal lies 23 meV per atom above another structure of this formula, one built by analogy with a form of Ag₂SO₄, in space group Fddd.", "Without a U, the gap in r²SCAN of a compound with moments on an open d shell can be several times too narrow."]}, "run_times": {"this_property": ["r²SCAN single point with band energies, 8 runs (28 atoms, 120 k-points, spin-polarised): from 69 s (bands at 1 k-point) to 4.0 min (bands at 160 k-points) on 16 vCPUs, summing to 22 min.", "BoltzTraP2, band interpolation and Boltzmann transport (28 atoms, 12 bands, 613 irreducible k-points): 11 s on 4 vCPUs (Intel Xeon).", "Together these used 5.8 vCPU-hours."]}}